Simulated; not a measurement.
{"material": "Fm-3m HfO₂(110) on C2/c Nb₂O₅(100)", "family": "junctions of semiconductors and insulators", "design": {"substrate": "Nb2O5", "film": "HfO2 Fm-3m", "fit": 1}, "method": "One abrupt interface between two stoichiometric slabs in vacuum, at 0 K, with the film strained to the substrate. Indices are on the axes of each space group's standard setting. Each crystal was relaxed beforehand in r²SCAN+rVV10 in VASP. The learned potential PET-MAD ranked its faces and endings, and with D3 chose the arrangement, and but for magnetic metals and some other magnets set the film's thinning and inner displacements and each slab's far face, which DFT holds as they are. r²SCAN+rVV10 in our DFT code (PAW, 480 eV, dipole correction) relaxed up to 6 Å on each side of the interface, and the same atoms of each slab alone, for up to three pairs of endings. The values are those of the pair with the highest work of separation less the cost of its two cuts, which is the potential's less what the bare slabs gain in DFT. Band edges are those of the unstrained bulk crystals in HSE06, plus any spin–orbit shift from r²SCAN in VASP, lined up by the atoms' potentials in each slab's middle, and followed to the interface along any field there.", "check_against_measurements": {"summary": "The valence offsets were compared with published measurements on 103 pairs, whatever face was measured, and the conduction offsets on 40, many of them derived from measured gaps. They were 0.91 and 0.93 eV off (root mean square). Half of the valence offsets were within 0.38 eV, but 19 missed by over 1 eV, and the worst by 3.9 eV. Sorted afterwards, those with a face that is said to be made neutral by a partly filled plane, or with a warning of a field, did no better than predicting no change, and those with a gap of over 6 eV were about 1.2 eV off. The work and the dipole are unchecked. About a fifth of the library was added after this comparison: most of its magnets, ordered alloys and semimetals, every crystal of over 24 atoms, and those with Pr, Nd or a noble gas.", "properties": {"valence offset": {"bar": "missed, with a mean error in a change of 0.92 eV, against a bar of 0.35 and 1.76 for predicting no change", "least_change_taken_as_resolved": "0.95 eV"}, "conduction offset": {"bar": "missed, with a mean error in a change of 0.70 eV, against a bar of 0.35 and 1.42 for predicting no change", "least_change_taken_as_resolved": "0.95 eV"}}}, "known_limit": "Our DFT code often warns that a k-mesh, which is shifted off Γ, lacks the crystal's symmetry. For 107 bulk crystals with that warning, the HSE06 gaps were within 0.1 eV of VASP's. Its effect on the slabs is untested.", "warnings": ["Nothing tests how far the two crystals would react in time, or whether this interface could be grown. Other faces, endings or oxygen contents can give very different values."], "caution": "Some of these results are doubtful; see the notes after them.", "substrate": {"formula": "Nb2O5", "space_group": "C2/c", "lattice_lengths_A": [12.77, 4.868, 5.545], "face": "(100)", "cells_in_the_ending": 1, "outer_planes_before_relaxing": "O₂, Nb₂ at 0.8 Å, O₂ at 1.2 Å, O₂ at 2.5 Å", "on_the_relaxed_bare_face": "each element's outermost atom lies at a depth of 0.0 Å for O and 0.8 Å for Nb", "hse06_gap_eV": 4.11, "r2scan_rvv10_gap_without_spin_orbit_coupling_eV": 3.09, "spin_orbit_coupling_included": true, "bare_ionisation_energy_eV": 8.83, "bare_electron_affinity_eV": 4.72}, "film": {"formula": "HfO2", "space_group": "Fm-3m", "lattice_lengths_A": [5.038, 5.038, 5.038], "face": "(110)", "cells_in_the_ending": 1, "outer_planes_before_relaxing": "HfO₂, HfO₂ at 1.8 Å", "on_the_relaxed_bare_face": "each element's outermost atom lies at a depth of 0.0 Å for O and 0.4 Å for Hf", "note": "The lattice lengths are the unstrained crystal's, and the bare levels the strained film's.", "hse06_gap_eV": 5.43, "r2scan_rvv10_gap_without_spin_orbit_coupling_eV": 4.29, "spin_orbit_coupling_included": true, "bare_ionisation_energy_eV": 6.24, "bare_electron_affinity_eV": 0.81}, "fit": "3 cells of HfO₂(110) on 2 of Nb₂O₅(100), with [001] along [010], in 54.0 Å² and 183 atoms; the film is strained by +3.8% and −3.4% in the plane and −0.9% along its normal", "values": {"valence_offset_eV": -0.02, "conduction_offset_eV": 1.3, "work_of_separation_J_per_m2": 2.32, "shortest_distance_across_A": 1.93, "interface_dipole_eV": -2.61, "alignment": "between types I and II, as the two valence edges are nearly level"}, "standard_errors": {}, "definitions": {"valence_offset_eV": "The film's valence edge less the substrate's.", "conduction_offset_eV": "The film's conduction edge less the substrate's.", "work_of_separation_J_per_m2": "The energy to part the interface into two relaxed slabs, with the film still strained.", "shortest_distance_across_A": "The shortest distance between an atom of the substrate and one of the film.", "interface_dipole_eV": "How far joining raises the film's levels against the substrate's, from where a common vacuum level puts them."}, "search": ["the learned potential PET-MAD, with D3's dispersion, relaxed 32 placings, and has a work of separation of 2.25 J/m² for this one", "Nb₂O₅ ends, before relaxing and in one cell of its face, in O₂, Nb₂ at 0.8 Å, O₂ at 1.2 Å, O₂ at 2.5 Å", "HfO₂ ends, before relaxing and in one cell of its face, in HfO₂, HfO₂ at 1.8 Å"], "other_endings": [], "bonding": "shortest distance across 1.93 Å (O–Nb, the film's atom first); contacts within 1.17 times their covalent radii and 0.7 Å of both atoms' shortest: O–Nb 5.6 per nm² at 1.93–2.22 Å, Hf–O 7.4 per nm² at 2.05–2.19 Å", "structure": {"cell_A": [[4.868, 0.0, 0.0], [0.0, 11.089, 0.0], [0.0, 0.0, 50.4]], "symbols": "O O Nb Nb O O O O O O Nb Nb O O O O Nb Nb O O O O O O Nb Nb O O O O Nb Nb O O O O O O Nb Nb O O O O Nb Nb O O O O O O Nb Nb O O O O Nb Nb O O O O O O Nb Nb O O O O Nb Nb O O O O O O Nb Nb O O Hf O O Hf O O Hf O O Hf O O Hf O O Hf O O Hf O O Hf O O Hf O O Hf O O Hf O O Hf O O Hf O O Hf O O Hf O O Hf O O Hf O O Hf O O Hf O O Hf O O Hf O O Hf O O Hf O O Hf O O Hf O O Hf O O Hf O O Hf O O Hf O O Hf O O Hf O O Hf O O Hf O O", "substrate_atoms": 84, "positions_from_the_learned_potential_A": [[0.14, 5.12, 6.68], [4.73, 2.35, 6.68], [1.08, 3.54, 7.48], [3.78, 0.77, 7.48], [2.33, 2.12, 7.47], [2.54, 4.9, 7.46], [4.35, 0.87, 9.27], [0.51, 3.64, 9.27], [2.71, 2.78, 10.61], [2.15, 5.55, 10.61], [3.68, 1.32, 11.01], [1.18, 4.09, 11.01], [4.52, 4.97, 11.82], [0.35, 2.2, 11.82], [2.79, 1.14, 12.91], [2.08, 3.91, 12.91], [3.61, 4.81, 13.72], [1.26, 2.03, 13.72], [4.59, 3.34, 14.11], [0.28, 0.57, 14.11], [1.95, 2.5, 15.44], [2.92, 5.27, 15.44], [0.28, 4.43, 16.78], [4.59, 1.66, 16.78], [1.26, 2.97, 17.17], [3.61, 0.19, 17.17], [2.08, 1.09, 17.98], [2.79, 3.86, 17.98], [0.34, 2.79, 19.11], [4.56, 0.04, 19.04], [1.17, 0.92, 19.98], [3.68, 3.71, 19.91], [2.14, 5.01, 20.31], [2.7, 2.25, 20.29], [4.29, 4.13, 21.71], [0.56, 1.27, 21.7], [2.81, 0.44, 23.08], [2.08, 3.23, 23.23], [3.63, 4.28, 23.47], [1.34, 1.49, 23.57], [4.55, 2.6, 24.08], [0.09, 5.68, 24.09], [0.14, 10.67, 6.68], [4.73, 7.89, 6.68], [1.08, 9.08, 7.48], [3.78, 6.31, 7.48], [2.33, 7.67, 7.47], [2.54, 10.44, 7.46], [4.35, 6.41, 9.27], [0.51, 9.19, 9.27], [2.71, 8.32, 10.61], [2.15, 0.01, 10.61], [3.68, 6.86, 11.01], [1.18, 9.64, 11.01], [4.52, 10.52, 11.82], [0.35, 7.74, 11.82], [2.79, 6.69, 12.91], [2.08, 9.46, 12.91], [3.61, 10.35, 13.72], [1.26, 7.58, 13.72], [4.59, 8.89, 14.11], [0.28, 6.12, 14.11], [1.95, 8.04, 15.44], [2.92, 10.82, 15.44], [0.28, 9.97, 16.78], [4.59, 7.2, 16.78], [1.26, 8.51, 17.17], [3.61, 5.74, 17.17], [2.08, 6.63, 17.98], [2.79, 9.4, 17.98], [0.37, 8.31, 19.04], [4.51, 5.57, 19.11], [1.15, 6.48, 19.98], [3.66, 9.21, 19.74], [2.26, 10.57, 20.33], [2.74, 7.77, 20.29], [4.67, 9.67, 21.34], [0.57, 6.96, 21.7], [2.62, 5.95, 23.21], [2.26, 8.84, 23.07], [3.83, 9.92, 22.94], [1.33, 7.22, 23.54], [4.6, 8.56, 24.09], [0.24, 10.88, 24.1], [4.71, 9.77, 43.49], [1.02, 7.92, 43.72], [3.55, 7.92, 43.72], [2.28, 7.92, 42.07], [3.46, 9.77, 41.93], [1.07, 6.07, 41.92], [4.72, 6.08, 40.1], [1.06, 7.92, 40.17], [3.53, 7.92, 40.17], [2.28, 7.92, 38.4], [3.48, 6.07, 38.4], [1.08, 9.77, 38.4], [4.71, 6.08, 36.64], [1.05, 7.92, 36.64], [3.51, 7.92, 36.64], [2.28, 7.92, 34.87], [3.48, 6.07, 34.87], [1.08, 6.08, 34.87], [4.71, 6.08, 33.11], [1.05, 7.92, 33.11], [3.51, 7.92, 33.11], [2.28, 7.92, 31.34], [3.48, 6.07, 31.34], [1.08, 6.08, 31.34], [4.74, 6.11, 29.57], [1.13, 8.15, 29.48], [3.54, 7.81, 29.54], [2.42, 7.92, 27.68], [3.52, 5.9, 27.79], [1.12, 6.26, 27.87], [4.81, 5.98, 26.11], [1.56, 7.25, 25.52], [3.99, 7.9, 26.4], [4.71, 2.38, 43.49], [1.02, 0.53, 43.72], [3.55, 0.53, 43.72], [2.28, 0.53, 42.07], [3.46, 2.38, 41.93], [1.07, 9.77, 41.92], [4.72, 9.78, 40.1], [1.06, 0.53, 40.17], [3.53, 0.53, 40.17], [2.28, 0.53, 38.4], [3.48, 9.77, 38.4], [1.08, 2.38, 38.4], [4.71, 9.77, 36.64], [1.05, 0.53, 36.64], [3.51, 0.53, 36.64], [2.28, 0.53, 34.87], [3.48, 9.77, 34.87], [1.08, 9.77, 34.87], [4.71, 9.77, 33.11], [1.05, 0.53, 33.11], [3.51, 0.53, 33.11], [2.28, 0.53, 31.34], [3.48, 9.77, 31.34], [1.08, 9.77, 31.34], [4.71, 9.77, 29.66], [1.31, 0.11, 29.45], [3.67, 0.67, 29.55], [2.46, 0.57, 27.74], [3.67, 9.78, 27.91], [1.49, 9.79, 26.94], [4.71, 9.76, 25.92], [1.6, 1.51, 25.49], [3.95, 0.53, 26.28], [4.71, 6.08, 43.49], [1.02, 4.22, 43.72], [3.55, 4.23, 43.72], [2.28, 4.22, 42.07], [3.46, 6.08, 41.93], [1.07, 2.38, 41.92], [4.72, 2.38, 40.1], [1.06, 4.22, 40.17], [3.53, 4.23, 40.17], [2.28, 4.23, 38.4], [3.48, 2.38, 38.4], [1.08, 6.08, 38.4], [4.71, 2.38, 36.64], [1.05, 4.23, 36.64], [3.51, 4.23, 36.64], [2.28, 4.23, 34.87], [3.48, 2.38, 34.87], [1.08, 2.38, 34.87], [4.71, 2.38, 33.11], [1.05, 4.23, 33.11], [3.51, 4.23, 33.11], [2.28, 4.23, 31.34], [3.48, 2.38, 31.34], [1.08, 2.38, 31.34], [4.71, 2.49, 29.58], [1.17, 4.24, 29.5], [3.64, 4.25, 29.69], [2.33, 4.28, 27.77], [3.45, 2.57, 27.79], [1.02, 2.1, 27.93], [4.72, 2.5, 26.12], [0.95, 4.2, 26.39], [3.46, 4.3, 25.69]], "relaxed_positions_A": [[0.14, 5.12, 6.68], [4.73, 2.35, 6.68], [1.08, 3.54, 7.48], [3.78, 0.77, 7.48], [2.33, 2.12, 7.47], [2.54, 4.9, 7.46], [4.35, 0.87, 9.27], [0.51, 3.64, 9.27], [2.71, 2.78, 10.61], [2.15, 5.55, 10.61], [3.68, 1.32, 11.01], [1.18, 4.09, 11.01], [4.52, 4.97, 11.82], [0.35, 2.2, 11.82], [2.79, 1.14, 12.91], [2.08, 3.91, 12.91], [3.61, 4.81, 13.72], [1.26, 2.03, 13.72], [4.59, 3.34, 14.11], [0.28, 0.57, 14.11], [1.95, 2.5, 15.44], [2.92, 5.27, 15.44], [0.28, 4.43, 16.78], [4.59, 1.66, 16.78], [1.26, 2.97, 17.17], [3.61, 0.19, 17.17], [2.08, 1.09, 17.98], [2.79, 3.86, 17.98], [0.34, 2.79, 19.12], [4.56, 0.03, 19.05], [1.17, 0.92, 19.97], [3.69, 3.71, 19.92], [2.15, 5.02, 20.31], [2.69, 2.25, 20.29], [4.3, 4.14, 21.7], [0.54, 1.26, 21.7], [2.8, 0.45, 23.09], [2.07, 3.25, 23.21], [3.62, 4.32, 23.46], [1.32, 1.53, 23.57], [4.53, 2.61, 24.07], [0.09, 5.68, 24.08], [0.14, 10.67, 6.68], [4.73, 7.89, 6.68], [1.08, 9.08, 7.48], [3.78, 6.31, 7.48], [2.33, 7.67, 7.47], [2.54, 10.44, 7.46], [4.35, 6.41, 9.27], [0.51, 9.19, 9.27], [2.71, 8.32, 10.61], [2.15, 0.01, 10.61], [3.68, 6.86, 11.01], [1.18, 9.64, 11.01], [4.52, 10.52, 11.82], [0.35, 7.74, 11.82], [2.79, 6.69, 12.91], [2.08, 9.46, 12.91], [3.61, 10.35, 13.72], [1.26, 7.58, 13.72], [4.59, 8.89, 14.11], [0.28, 6.12, 14.11], [1.95, 8.04, 15.44], [2.92, 10.82, 15.44], [0.28, 9.97, 16.78], [4.59, 7.2, 16.78], [1.26, 8.51, 17.17], [3.61, 5.74, 17.17], [2.08, 6.63, 17.98], [2.79, 9.4, 17.98], [0.37, 8.31, 19.04], [4.51, 5.58, 19.11], [1.15, 6.48, 19.97], [3.67, 9.22, 19.75], [2.27, 10.58, 20.34], [2.74, 7.77, 20.28], [4.69, 9.68, 21.34], [0.57, 6.98, 21.69], [2.6, 5.95, 23.22], [2.29, 8.84, 23.09], [3.83, 9.96, 22.92], [1.3, 7.26, 23.53], [4.62, 8.57, 24.08], [0.23, 10.89, 24.1], [4.68, 9.78, 43.47], [0.99, 7.92, 43.7], [3.51, 7.93, 43.7], [2.25, 7.93, 42.05], [3.43, 9.78, 41.91], [1.04, 6.08, 41.9], [4.68, 6.08, 40.08], [1.03, 7.93, 40.15], [3.49, 7.93, 40.15], [2.25, 7.93, 38.38], [3.45, 6.08, 38.38], [1.05, 9.78, 38.38], [4.68, 6.08, 36.62], [1.02, 7.93, 36.62], [3.48, 7.93, 36.62], [2.25, 7.93, 34.85], [3.45, 6.08, 34.85], [1.05, 6.08, 34.85], [4.68, 6.08, 33.09], [1.02, 7.93, 33.09], [3.48, 7.93, 33.09], [2.25, 7.93, 31.32], [3.45, 6.08, 31.32], [1.05, 6.08, 31.32], [4.71, 6.11, 29.55], [1.12, 8.16, 29.45], [3.53, 7.83, 29.53], [2.4, 7.92, 27.64], [3.51, 5.92, 27.78], [1.11, 6.25, 27.87], [4.79, 5.99, 26.1], [1.56, 7.24, 25.53], [4.0, 7.91, 26.41], [4.68, 2.38, 43.47], [0.99, 0.53, 43.7], [3.51, 0.53, 43.7], [2.25, 0.53, 42.05], [3.43, 2.38, 41.91], [1.04, 9.77, 41.9], [4.68, 9.78, 40.08], [1.03, 0.53, 40.15], [3.49, 0.53, 40.15], [2.25, 0.53, 38.38], [3.45, 9.77, 38.38], [1.05, 2.38, 38.38], [4.68, 9.78, 36.62], [1.02, 0.53, 36.62], [3.48, 0.53, 36.62], [2.25, 0.53, 34.85], [3.45, 9.77, 34.85], [1.05, 9.78, 34.85], [4.68, 9.78, 33.09], [1.02, 0.53, 33.09], [3.48, 0.53, 33.09], [2.25, 0.53, 31.32], [3.45, 9.77, 31.32], [1.05, 9.78, 31.32], [4.68, 9.78, 29.63], [1.31, 0.1, 29.43], [3.67, 0.67, 29.54], [2.44, 0.59, 27.72], [3.64, 9.79, 27.89], [1.47, 9.81, 26.91], [4.69, 9.77, 25.91], [1.59, 1.54, 25.48], [3.94, 0.54, 26.28], [4.68, 6.08, 43.47], [0.99, 4.23, 43.7], [3.51, 4.23, 43.7], [2.25, 4.23, 42.05], [3.43, 6.08, 41.91], [1.04, 2.38, 41.9], [4.68, 2.39, 40.08], [1.03, 4.23, 40.15], [3.49, 4.23, 40.15], [2.25, 4.23, 38.38], [3.45, 2.38, 38.38], [1.05, 6.08, 38.38], [4.68, 2.38, 36.62], [1.02, 4.23, 36.62], [3.48, 4.23, 36.62], [2.25, 4.23, 34.85], [3.45, 2.38, 34.85], [1.05, 2.38, 34.85], [4.68, 2.38, 33.09], [1.02, 4.23, 33.09], [3.48, 4.23, 33.09], [2.25, 4.23, 31.32], [3.45, 2.38, 31.32], [1.05, 2.38, 31.32], [4.68, 2.51, 29.56], [1.15, 4.24, 29.49], [3.61, 4.27, 29.67], [2.3, 4.29, 27.75], [3.41, 2.57, 27.78], [0.99, 2.1, 27.92], [4.68, 2.5, 26.11], [0.91, 4.21, 26.39], [3.42, 4.32, 25.67]], "largest_force_eV_per_A": 0.026}, "notes_on_the_results": {"warnings": ["The joined cell has rearranged, moving an atom of O in HfO₂ by 1.3 Å, and another search could end elsewhere."]}, "run_times": ["structure search with the learned potential PET-MAD and D3 (183 atoms): 775 s on 16 vCPUs (AMD EPYC).", "r²SCAN+rVV10 potentials and edges of a bulk crystal in our DFT code, 2 runs (3 to 14 atoms): 7 to 8 s each on 16 vCPUs (Intel Xeon).", "HSE06 band edges of a bulk crystal in our DFT code, 2 runs (3 to 14 atoms): 8 to 19 s each on 16 vCPUs (Intel Xeon).", "r²SCAN+rVV10 relaxation of a slab in our DFT code, 3 runs (84 to 183 atoms): 98 to 820 s each on 16 vCPUs (AMD EPYC, Intel Xeon).", "r²SCAN+rVV10 single point of a slab in our DFT code, 3 runs (84 to 183 atoms): 84 to 338 s each on 16 vCPUs (Intel Xeon)."]}